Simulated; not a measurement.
{"film": "amorphous In₂O₃", "defect": "one Cl in place of an O", "series": "Cl atoms in place of O in amorphous In₂O₃, from site to site", "method": "Plane-wave PAW DFT in our DFT code, at the one k-point (¼, ¼, ¼) and at the film's own fixed lattice. r²SCAN found the structures, with the middle of a smooth cutoff at 330 eV in the searches and then at 540 eV. HSE06, DD-PBE0 and HISS are single points at those structures, at 510 eV. DD-PBE0 has 1/ε∞ = 0.243 of exact exchange, by the film's calculated ε∞, and HISS is a double range-separated hybrid. An even number of electrons was relaxed without spin, and then tested for a lower magnetic state in r²SCAN, but not in the hybrids. \"HSE06, relaxed\" is no single point, but has each structure converged again in HSE06. At each charge DFT relaxed starting structures about the site. Where a first round of those gave a form of the wanted sort, with an even number of electrons, a learned potential proposed more. The lowest form of that sort was taken, which needn't be the lowest in the cell. Where hops were searched, it then settled, step by step, into any lower minimum that it reaches with its charge kept, either over less than 0.2 eV or, if that minimum is no hop away, by a way no higher than its lowest hop. The film wasn't annealed about it. At +1 it's the ion Cl⁻ at the chosen O's site, or within 2.5 Å of it. At −1, r²SCAN searched for a form that traps two further electrons on metals, of which one lies within 4.2 Å of that site or of the ion. Where there is none, or the level (+1/−1) lies over the conduction edge, it's a shallow donor as far as this search shows, and any such trap is at most metastable. Its starts had the ion at or beside its site, so that form and level are for an ion that has had no time to diffuse away. Parting into a neutral vacancy and a distant ion is often lower, and is estimated apart, where both were calculated. That adds the vacancy's formation energy to that of the added ion that is its cell's lowest in r²SCAN, with no interaction or barrier. Charge 0 wasn't searched, since all three traps of one electron that we tested gave it to the band in a larger cell. A hop moves the defect by over 1.5 Å, or changes which anions are bonded to each other. It keeps its charge all the way, and in r²SCAN has a barrier back of at least 0.15 eV. Ways on which the charge leaves for a band weren't aimed at, and don't count. A move of under 2.5 Å counts only if the ion both loses a metal and gains one. Changing places with an O was hardly searched. A hop may only cross the void that it's in, and leaving that can take several times as much, so the lowest doesn't show how mobile it is. Its hops were aimed at places between the film's atoms. Most leave its own site vacant, though an O may move in. Those by way of a second vacancy, which may be far lower, weren't searched. A hop's barrier is r²SCAN's highest saddle over the start, with no zero-point energy or correction for images. Where it has several, those within 0.1 eV of that one were tested too, and some lower ones, as where its prefactor is large. Its rate adds the waiting time over any of them that lengthens the wait by a quarter or more in some method. An untested one may still be the slowest. A rate is along that one way, and counts no time in any minimum but the start. A hop's end may fall further. A single hop may be undone, so these aren't the activation energies of diffusion. Climbing-image nudged elastic bands (NEBs) ran towards the likeliest neighbouring minima. A saddle was sought at each hump, and any that converged was relaxed down both sides, until saddles, or NEBs with no hump, joined the two ends, or a few rounds had run. The lowest hops found are given, with each sort of end in turn. Rates are from harmonic transition-state theory with quantum modes and no thermal expansion, times Skodje and Truhlar's tunnelling factor for a parabolic barrier. A prefactor is one saddle's rate divided by exp(−barrier/kT), so it includes the zero-point energy, which the barrier leaves out. Every method's rate has r²SCAN's prefactor, in which any other mode within 15 cm⁻¹ of zero counts as 15. The modes are the whole cell's, at the lower cutoff. Structures and charges are r²SCAN's. A way that was still unjoined after a few rounds of NEBs was dropped, unless those put it under every joined hop, in which case more were run. In, Ga and Zn count as bonded to O, F or N within 2.65, 2.35 and 2.5 Å, and to Cl within 0.35 more. Two anions are bonded within 2.1 Å, or 2.3 with Cl. A metal's count of O leaves out an added O₂. Its bond to O is broken or made if it passes that length by 0.15 Å on both sides.", "film's_making": "The film is modelled by 7 cubic, periodic and stoichiometric cells of 180 atoms, with no surface and no hydrogen of their own. A learned potential cooled each from a melt, at 30 K/ps from 1,900 to 700 K, at no pressure. Most compositions were cooled more slowly, but those like this one then tend to crystallise. 5 more of this film's cells were dropped for beginning to crystallise. r²SCAN relaxed the cells to zero pressure, though a cube keeps a shear stress of about 1 GPa, and aged them: it put a vacancy (neutral, and +2) or a proton at each O, or a hydride beside each metal atom, relaxed, undid that and relaxed again, and kept any form that was over 0.04 eV lower with no O–O or metal–metal bond. A wider search can still find lower ones. A sputtered or ALD film isn't made so, and its structure may differ.", "known_errors": "At 14 sites of seven such defects in two compositions, r²SCAN's search was repeated with about twice the starts and paths. Two, of F and Cl in an O's place, found lower starts and hadn't ended. Of the others' 14 lowest barriers, eight stayed within 0.05 eV, and six fell, by 3 to 23%, so a lower hop is often missed. Converged again in cells four times as large, in r²SCAN at the lower cutoff, 13 barriers moved by 0.06 eV (root mean square; 4% of their mean), and one of them by about 20%. Another, which moves 26 atoms, didn't converge there. At the same structures, 94 r²SCAN barriers, none of them O₂'s, differed in VASP by 0.05 eV (root mean square; 4% of their mean), and the oxide ion's by 9%. Against the RPA at the same structures, 131 barriers of F, Cl, N₂ and the oxide ion differed by 8% in r²SCAN, 4% in HSE06, 5% in DD-PBE0 and 14% in HISS (root mean squares, over their mean of 1.3 eV). These defects' prefactors weren't tested, and nor was the harmonic approximation.", "lab_check": "We know of no measured barrier or rate that is surely this defect's, so these values are unchecked.", "cell": {"atoms": "In72 O108", "side_Å": 13.43, "film's_density_g/cm³": 6.77}, "site": "cell 5, site 174 (In3), an O that was chosen at random, apart from its cell's others", "charges": [{"charge": "+1", "start": {"it_is": "a chloride ion", "its_anions": [{"atom": "Cl", "its_metals_(and_how_many_O_each_has)": "In at 2.52 Å (3 O), In at 2.73 Å (5 O), In at 2.95 Å (5 O)", "Bader_charge_e": -0.68}]}, "search": "18 relaxations at neighbouring places, 4 NEBs and 5 saddles, some of which may be the same", "hops": [{"hop": "Cl moves to another place", "its_move_Å": 2.02, "its_metals": {"kept": "In", "lost": "In2", "gained": "In"}, "from_its_site_at_the_start_and_the_end_Å": [0.7, 2.8], "an_O_ends_within_1_Å_of_where_it_was": false, "saddles_on_the_way": 2, "film's_change": {"furthest_move": "O by 2.84 Å", "move_over_0.5_Å": "4 O, 1 Cl and 2 In", "bonds_broken": "2 In–O", "bonds_made": "5 In–O"}, "saddle": {"its_unstable_mode_moves_most": "O", "its_anions": [{"atom": "Cl", "its_metals_(and_how_many_O_each_has)": "In at 2.55 Å (5 O), In at 2.55 Å (4 O)", "Bader_charge_e": -0.65}], "moving_O's_metals": "In at 2.14 Å (6 O), In at 2.17 Å (5 O), In at 2.30 Å (5 O)", "atoms_within_3.5_Å_of_the_moving_O_xyz": "O 0.00 0.00 0.00; In 1.45 -0.48 -1.50; In -0.71 1.88 -0.82; In 1.45 -0.09 1.79; In -1.12 -2.20 1.02; O 2.75 -0.40 0.13; O 0.80 -2.10 1.67; O 0.77 1.43 -2.37; Cl -0.81 0.57 2.75; O -2.70 1.38 -0.28; O 0.01 -1.10 -2.92; O -2.44 -2.31 -0.53", "imaginary_wavenumber_cm⁻¹": 53}, "end": {"it_is": "a chloride ion", "its_anions": [{"atom": "Cl", "its_metals_(and_how_many_O_each_has)": "In at 2.55 Å (4 O), In at 2.74 Å (4 O)", "Bader_charge_e": -0.68}]}, "end_over_the_start_eV": {"r²SCAN": 0.33, "HSE06": 0.46, "DD-PBE0": 0.45, "HISS": 0.65, "HSE06, relaxed": 0.45}, "barrier_eV": {"r²SCAN": 0.66, "HSE06": 0.72, "DD-PBE0": 0.72, "HISS": 0.86, "HSE06, relaxed": 0.69}, "barrier's_range_across_methods": {"eV": 0.2, "percent_of_their_mean": 27}, "zero-point_change_eV": -0.03, "rates": {"100 °C": {"prefactor_THz": 10.0, "log10_of_the_rate_per_second": {"r²SCAN": 4.1, "HSE06": 3.2, "DD-PBE0": 3.3, "HISS": 1.4, "HSE06, relaxed": 3.7}, "range_in_decades": 2.7}, "250 °C": {"prefactor_THz": 9.5, "log10_of_the_rate_per_second": {"r²SCAN": 6.6, "HSE06": 6.0, "DD-PBE0": 6.0, "HISS": 4.7, "HSE06, relaxed": 6.3}, "range_in_decades": 1.9}, "400 °C": {"prefactor_THz": 9.2, "log10_of_the_rate_per_second": {"r²SCAN": 8.0, "HSE06": 7.5, "DD-PBE0": 7.6, "HISS": 6.6, "HSE06, relaxed": 7.8}, "range_in_decades": 1.5}}}], "barriers_of_the_other_hops_that_were_found,_in_r²SCAN_at_the_lower_cutoff_eV": [2.19], "notes": ["r²SCAN's search also met a minimum 0.28 eV under the start, with the defect 3.9 Å away and 5 of the atoms moved by over 0.5 Å."]}], "note_on_the_runs": "A run of rough relaxations has up to four, with the time of all and the steps of the longest.", "run_times": ["rough r²SCAN relaxations of a search, in our DFT code, 5 runs (180 atoms): 483 to 1,498 s each on 4 vCPUs (AMD EPYC, Intel Xeon).", "rough r²SCAN bands, with their saddles and descents, in our DFT code, 4 runs (180 atoms): 1,103 to 4,777 s each on 4 vCPUs (AMD EPYC, Intel Xeon).", "r²SCAN saddle search and single point, in our DFT code (180 atoms): 442 s on 8 vCPUs (AMD EPYC).", "single points in HSE06, DD-PBE0, HISS, with the search for lower states, in our DFT code, 2 runs (180 atoms): 815 to 1,147 s each on 16 vCPUs (AMD EPYC, Intel Xeon).", "HSE06 saddle search and single point, in our DFT code (180 atoms): 994 s on 16 vCPUs (AMD EPYC).", "r²SCAN relaxation and single point, in our DFT code (180 atoms): 242 s on 8 vCPUs (AMD EPYC).", "HSE06 relaxation and single point, in our DFT code (180 atoms): 490 s on 16 vCPUs (AMD EPYC).", "the whole cell's rough r²SCAN force constants, by finite differences, in our DFT code, 2 runs (180 atoms): 243 to 272 s each on one H100."]}